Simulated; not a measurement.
{"formula": "YNb3(PO4)6", "space_group": "R3", "property": "band gap", "method": {"name": "HSE06, without phonons or spin–orbit coupling, but for the values that name the coupling", "program": "dft"}, "notes": ["HSE06's band edges were sought on its k-mesh, at points where the ground state's bands lie at or near their edges, and where its own levels pointed to a narrower gap. So a place that symmetry doesn't fix is usually taken from those bands, and is only rough.", "Coordinates of k are in the reciprocal axes of the conventional cell."], "structure": {"cell": {"a": 8.778, "c": 22.392}, "sites": [["Y", "3a", 0, 0, -0.0001], ["Nb", "3a", 0, 0, 0.222], ["Nb", "3a", 0, 0, 0.5038], ["Nb", "3a", 0, 0, 0.7222], ["P", "9b", 0.0475, 0.3802, 0.7804], ["P", "9b", 0.0708, 0.6871, 0.2799], ["O", "9b", 0.0126, 0.1974, 0.4593], ["O", "9b", 0.0284, 0.8375, 0.2734], ["O", "9b", 0.0532, 0.2074, 0.7702], ["O", "9b", 0.055, 0.2235, 0.0607], ["O", "9b", 0.1546, 0.7287, 0.6171], ["O", "9b", 0.1587, 0.4705, 0.8367], ["O", "9b", 0.1749, 0.6983, 0.2236], ["O", "9b", 0.1905, 0.7279, 0.3352]], "relaxed_in": "r²SCAN", "starting_structure": "a guess, made by putting other elements into another crystal's structure, and relaxing or resizing it with learned potentials"}, "values": {"band_gap_eV": 4.6, "gap_type": "indirect, but nearly direct", "valence_top_at": "near k = (0.27, −0.2, 0.27)", "conduction_bottom_at": "zone-boundary point k = (0, 0, 1.5)", "least_direct_gap_eV": 4.61, "least_direct_gap_at": "near k = (0.29, −0.22, 0.41)", "band_gap_with_spin_orbit_eV": 4.59}, "ground_state": {"method": "r²SCAN", "program": "dft", "energy_above_hull_meV_per_atom": 0, "band_gap_eV": 3.51, "magnetic_order": "none"}, "notes_on_the_results": {"notes": ["The gap with spin–orbit coupling is HSE06's, less the 0.01 eV that the coupling takes from the gap in r²SCAN on this structure."], "on_the_method": {"known_error": "In our tests on 35 oxides of early transition metals to which it gave over 4 eV, HSE06's gap was always wider than the measured one, mostly an edge of absorption, by 1.0 eV on average."}}, "run_times": {"this_property": ["HSE06 single point with band energies (34 atoms, 16 k-points, bands at 5 k-points): 79 s on 16 vCPUs (AMD EPYC).", "r²SCAN+SOC single point with band energies (34 atoms, 25 k-points, with a search for the band edges over many further k-points): 1.9 min on 16 vCPUs (AMD EPYC).", "Together these used 52 vCPU-minutes.", "Of these, the runs added for a study of the band edges with spin–orbit coupling (methods run: r²SCAN+SOC) used 31 vCPU-minutes.", "A calculation may also rest on runs that weren't added for it."]}}